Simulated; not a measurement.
{"series": "Ordered monolayers: R = 1H,1H,2H,2H-perfluorohexyl; bare W(110); 2.83 molecules per nm²", "what_changes": "the head", "about": "These values are gathered from the members' own records, and the series may have further members that aren't given here. A pair of members is compared in the methods that have both. The methods disagree on it if two put it in opposite orders, each by more than any stated margin, and it's otherwise too close to tell if one is within that margin. Signs are counted likewise. A percentage is null where the mean size is within the margin. Agreement between methods doesn't show that they're right.", "quantities": [{"quantity": "the energy of the equation, per molecule, in eV", "methods_and_checks": ["Plane-wave PAW DFT in VASP 6.6.1, at 0 K with no vibrations. rev-vdW-DF2 relaxed the structures, and r²SCAN+rVV10, optB88-vdW and BEEF-vdW are single points on those. These calculations missed our marks against measured monolayers, as their changes of work function are off by 69 to 87%, mostly too negative, and their energies are unchecked. A second, harder search of 55 random layers found a packing over 0.1 eV lower for 3 of them, by up to 0.3 eV (16%). It moved their changes of work function, which depend strongly on the packing, by about 0.14 eV (12%) on average, and by up to 1.6 eV."], "members": [{"member": "R–COOH → RCOO* + ½ H₂", "note": "A carboxylate has bent over, and binds through its carbon too, with two single C–O bonds. Its dipole is unlike the upright form's.", "rev-vdW-DF2": -2.56, "r²SCAN+rVV10": -2.79, "optB88-vdW": -2.82, "BEEF-vdW": -2.04}, {"member": "R–PO(OH)₂ → RPO₃H* + ½ H₂", "rev-vdW-DF2": -2.85, "r²SCAN+rVV10": -3.11, "optB88-vdW": -3.17, "BEEF-vdW": -2.5}, {"member": "R–SH → RS* + ½ H₂", "rev-vdW-DF2": -2.83, "r²SCAN+rVV10": -3.08, "optB88-vdW": -2.97, "BEEF-vdW": -2.59}], "agreement": {"margin": 0.1, "all methods": {"on_each_member's_sign": {"agree": 3, "disagree": 0}, "on_each_pair's_order": {"agree": 2, "disagree": 0, "too_close_to_tell": 1}}, "r²SCAN+rVV10 against rev-vdW-DF2": {"on_each_member's_sign": {"agree": 3, "disagree": 0}, "on_each_pair's_order": {"agree": 2, "disagree": 0, "too_close_to_tell": 1}, "mean_difference": -0.247, "mean_absolute_difference_as_percent_of_the_mean_size": 9.0, "mean_absolute_difference_in_changes_between_members_as_percent_of_their_mean_size": 10.3}, "optB88-vdW against rev-vdW-DF2": {"on_each_member's_sign": {"agree": 3, "disagree": 0}, "on_each_pair's_order": {"agree": 2, "disagree": 0, "too_close_to_tell": 1}, "mean_difference": -0.24, "mean_absolute_difference_as_percent_of_the_mean_size": 8.7, "mean_absolute_difference_in_changes_between_members_as_percent_of_their_mean_size": 62.1}, "BEEF-vdW against rev-vdW-DF2": {"on_each_member's_sign": {"agree": 3, "disagree": 0}, "on_each_pair's_order": {"agree": 2, "disagree": 0, "too_close_to_tell": 1}, "mean_difference": 0.37, "mean_absolute_difference_as_percent_of_the_mean_size": 13.5, "mean_absolute_difference_in_changes_between_members_as_percent_of_their_mean_size": 96.6}}}, {"quantity": "the change of work function, in eV", "methods_and_checks": ["Plane-wave PAW DFT in VASP 6.6.1, at 0 K with no vibrations. rev-vdW-DF2 relaxed the structures, and r²SCAN+rVV10, optB88-vdW and BEEF-vdW are single points on those. These calculations missed our marks against measured monolayers, as their changes of work function are off by 69 to 87%, mostly too negative, and their energies are unchecked. A second, harder search of 55 random layers found a packing over 0.1 eV lower for 3 of them, by up to 0.3 eV (16%). It moved their changes of work function, which depend strongly on the packing, by about 0.14 eV (12%) on average, and by up to 1.6 eV."], "members": [{"member": "R–COOH → RCOO* + ½ H₂", "note": "A carboxylate has bent over, and binds through its carbon too, with two single C–O bonds. Its dipole is unlike the upright form's.", "rev-vdW-DF2": 0.0, "r²SCAN+rVV10": -0.1, "optB88-vdW": 0.05, "BEEF-vdW": 0.11}, {"member": "R–PO(OH)₂ → RPO₃H* + ½ H₂", "rev-vdW-DF2": -1.73, "r²SCAN+rVV10": -1.89, "optB88-vdW": -1.7, "BEEF-vdW": -1.62}, {"member": "R–SH → RS* + ½ H₂", "rev-vdW-DF2": -0.23, "r²SCAN+rVV10": -0.34, "optB88-vdW": -0.19, "BEEF-vdW": -0.13}], "agreement": {"margin": 0.3, "all methods": {"on_each_member's_sign": {"agree": 1, "disagree": 0, "too_close_to_tell": 2}, "on_each_pair's_order": {"agree": 2, "disagree": 0, "too_close_to_tell": 1}}, "r²SCAN+rVV10 against rev-vdW-DF2": {"on_each_member's_sign": {"agree": 1, "disagree": 0, "too_close_to_tell": 2}, "on_each_pair's_order": {"agree": 2, "disagree": 0, "too_close_to_tell": 1}, "mean_difference": -0.123, "mean_absolute_difference_as_percent_of_the_mean_size": 18.9, "mean_absolute_difference_in_changes_between_members_as_percent_of_their_mean_size": 3.5}, "optB88-vdW against rev-vdW-DF2": {"on_each_member's_sign": {"agree": 1, "disagree": 0, "too_close_to_tell": 2}, "on_each_pair's_order": {"agree": 2, "disagree": 0, "too_close_to_tell": 1}, "mean_difference": 0.04, "mean_absolute_difference_as_percent_of_the_mean_size": 6.1, "mean_absolute_difference_in_changes_between_members_as_percent_of_their_mean_size": 1.2}, "BEEF-vdW against rev-vdW-DF2": {"on_each_member's_sign": {"agree": 1, "disagree": 0, "too_close_to_tell": 2}, "on_each_pair's_order": {"agree": 2, "disagree": 0, "too_close_to_tell": 1}, "mean_difference": 0.107, "mean_absolute_difference_as_percent_of_the_mean_size": 16.3, "mean_absolute_difference_in_changes_between_members_as_percent_of_their_mean_size": 0.6}}}]}